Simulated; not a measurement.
{"series": "Adsorption of WOCl4 on α-Al₂O₃(0001)", "what_changes": "how the surface is ended", "about": "These values are gathered from the members' own records, and the series may have further members that aren't given here. A pair of members is compared in the methods that have both. The methods disagree on it if two put it in opposite orders, each by more than any stated margin, and it's otherwise too close to tell if one is within that margin. Signs are counted likewise. A percentage is null where the mean size is within the margin. Agreement between methods doesn't show that they're right.", "quantities": [{"quantity": "adsorption energy, in eV", "methods_and_checks": ["Plane-wave PAW DFT, with one adsorbate in a periodic slab's cell. A learned potential proposed the poses, r²SCAN+rVV10 relaxed the best, and the other functionals took its lowest structure, which they relaxed again on metals and left as it was elsewhere, so another form may be lower in them. Each value is for the lowest structure found in which the adsorbate stays whole, counted from the clean slab and the free adsorbate, and is negative for binding. A member that reacted in every start, or in effect in its lowest structure, is missing. Reactions weren't searched for and no barrier was calculated, so a member with no remark on a lower product may be only metastable too. Members can also differ in their cell, as each one's coverage shows, and unlike surfaces in their slab's thickness and in how fully they're ended."], "members": [{"member": "bare α-Al₂O₃(0001)", "note": "0.7 per nm²; W bonded to the surface's O at 1.81 Å, with 1 W–Cl bond much stretched, with 2 Al–O bonds of the slab opened; the search also met a lower product of a reaction, at -3.21 eV in r²SCAN+rVV10; its class is unchecked against measurements; its own record has a doubt", "r²SCAN+rVV10": -2.98, "rev-vdW-DF2": -2.78, "RPBE-D3": -2.8, "HSE06-D3": -3.0, "ωB97M-V": -2.93}, {"member": "fluorinated α-Al₂O₃(0001), with 15.3 bridging F per nm²", "note": "0.7 per nm²; no bond to the surface; its class is unchecked against measurements", "r²SCAN+rVV10": -0.47, "rev-vdW-DF2": -0.39, "RPBE-D3": -0.51, "HSE06-D3": -0.68, "ωB97M-V": -0.51}, {"member": "hydroxylated α-Al₂O₃(0001), with 15.3 bridging OH per nm²", "note": "0.7 per nm²; W bonded to the surface's O at 2.01 Å, hydrogen-bonded, with 1 Al–O bond of the slab opened; its class is unchecked against measurements", "r²SCAN+rVV10": -1.09, "rev-vdW-DF2": -0.98, "RPBE-D3": -1.06, "HSE06-D3": -1.31, "ωB97M-V": -1.07}], "agreement": {"margin": 0.05, "all methods": {"on_each_member's_sign": {"agree": 3, "disagree": 0}, "on_each_pair's_order": {"agree": 3, "disagree": 0}}, "rev-vdW-DF2 against r²SCAN+rVV10": {"on_each_member's_sign": {"agree": 3, "disagree": 0}, "on_each_pair's_order": {"agree": 3, "disagree": 0}, "mean_difference": 0.13, "mean_absolute_difference_as_percent_of_the_mean_size": 8.6, "mean_absolute_difference_in_changes_between_members_as_percent_of_their_mean_size": 4.8}, "RPBE-D3 against r²SCAN+rVV10": {"on_each_member's_sign": {"agree": 3, "disagree": 0}, "on_each_pair's_order": {"agree": 3, "disagree": 0}, "mean_difference": 0.0567, "mean_absolute_difference_as_percent_of_the_mean_size": 5.5, "mean_absolute_difference_in_changes_between_members_as_percent_of_their_mean_size": 8.8}, "HSE06-D3 against r²SCAN+rVV10": {"on_each_member's_sign": {"agree": 3, "disagree": 0}, "on_each_pair's_order": {"agree": 3, "disagree": 0}, "mean_difference": -0.15, "mean_absolute_difference_as_percent_of_the_mean_size": 9.9, "mean_absolute_difference_in_changes_between_members_as_percent_of_their_mean_size": 8.0}, "ωB97M-V against r²SCAN+rVV10": {"on_each_member's_sign": {"agree": 3, "disagree": 0}, "on_each_pair's_order": {"agree": 3, "disagree": 0}, "mean_difference": 0.01, "mean_absolute_difference_as_percent_of_the_mean_size": 2.4, "mean_absolute_difference_in_changes_between_members_as_percent_of_their_mean_size": 3.6}}}]}